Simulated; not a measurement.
{"formula": "Cs2AgLuF6", "space_group": "Fm-3m", "property": "effective masses", "method": {"name": "r²SCAN without spin–orbit coupling or phonons, as the bare bands' conductivity masses, averaged over each edge's carriers at 300 K", "program": "The DFT code and BoltzTraP2 26.3.1", "known_error": "We have no test on bands as narrow as its holes', whose masses depend strongly on the functional, and whose real carriers often hop as small polarons, while in our tests the electrons' masses of 12 semiconductors were 8% off HSE06's."}, "notes": ["The distance to the next band is the least at one k-point, among the states within 0.1 eV of the edge.", "Spin–orbit coupling on its heavy atoms can change the masses markedly.", "Spin–orbit coupling splits a degenerate valence top, and in our tests on nine cubic crystals made the holes' density-of-states mass 1.8 times lighter.", "r²SCAN puts lutetium's filled 4f level too high, so it may form the valence top here or mix into it, where a real crystal's doesn't.", "The remaining notes are on the crystal's structure and ground state.", "r²SCAN puts Cu's and Ag's filled d levels too high, so such a compound's gap is typically 1 to 2 eV too narrow, and can close."], "values": {"electron_mass_mₑ": 0.53, "electron_density_of_states_mass_mₑ": 0.52, "effective_density_of_conduction_states_at_300_K_per_cm3": 9.3e+18, "conduction_bottom_at": "Γ", "distance_to_the_next_conduction_band_eV": 2.42, "hole_mass_mₑ": 3.5, "hole_density_of_states_mass_mₑ": 19, "effective_density_of_valence_states_at_300_K_per_cm3": 2.1e+21, "valence_top_at": "L", "distance_to_the_next_valence_band_eV": 0.0}, "structure": {"cell": {"a": 9.154}, "sites": [["Cs", "8c", 0.25, 0.25, 0.25], ["Ag", "4a", 0, 0, 0], ["Lu", "4b", 0.5, 0.5, 0.5], ["F", "24e", 0.2676, 0, 0]], "relaxed_in": "r²SCAN", "starting_structure": "a guess, made by putting other elements into another crystal's structure, and relaxing or resizing it with learned potentials"}, "ground_state": {"method": "r²SCAN", "program": "dft", "energy_above_hull_meV_per_atom": 0, "magnetic_order": "none"}, "notes_on_the_results": {"notes": ["Two bands meet at the valence top, to within 5 meV."]}, "run_times": {"this_property": ["r²SCAN single point with band energies, 2 runs (10 atoms, 4×4×4 k-mesh): 7 s (bands at 1 k-point) and 12 s (bands at 20 k-points) on 4 vCPUs (Intel Xeon).", "r²SCAN single point with band energies, 4 runs (10 atoms, 4×4×4 k-mesh): from 11 s (bands at 159 k-points) to 24 s (bands at 320 k-points) on 16 vCPUs (Intel Xeon), summing to 65 s.", "BoltzTraP2, band interpolation and Boltzmann transport (10 atoms, 3 bands, 263 irreducible k-points): 4 s on 4 vCPUs (AMD EPYC).", "Together these used 19 vCPU-minutes."]}}